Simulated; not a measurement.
{"series": "Core-level shifts of the host's atoms around a guest on a site of Hf next to Y on a site of Zr in Hf₀.₅Zr₀.₅O₂ in hafnia's polar orthorhombic form, with Hf and Zr in alternate (001) planes", "what_changes": "the guest and the charge, and with them at times the shape or the kind of site", "about": "These values are gathered from the members' own records, and the series may have further members that aren't given here. A pair of members is compared in the methods that have both. The methods disagree on it if two put it in opposite orders, each by more than any stated margin, and it's otherwise too close to tell if one is within that margin. Signs are counted likewise. A percentage is null where the mean size is within the margin. Agreement between methods doesn't show that they're right.", "quantities": [{"quantity": "the O 1s shift of any O that is bonded to H, or else of the defect's own O, or else of the one whose bonds it changes most, or if our count of bonds finds none, of the one within 5.5 Å that has the largest initial-state shift, against its own site in the perfect crystal (or, if it's on none, the mean of the sites), in eV", "methods_and_checks": ["Each is a ΔSCF shift in VASP, with a whole core hole, on r²SCAN's structure in a cell of 144 sites, and is positive for a higher binding energy. A small v is a vacancy. This method missed its lab check: r²SCAN's shifts of hosts' atoms were a mean 56% off those measured for the same bonds at surfaces, at interfaces and in films, mostly too large at charged defects and too small at neutral ones, and its shifts of guests were 89% off. That of Si–H in silicon had the wrong sign, and no metal's line was checked."], "members": [{"member": "Al_Hf–Y_Zr(-2)", "note": "The O is on or near a site of its own, 1.9 Å from the nearest part of the defect, and has 1 Al at 1.86 Å, 1 Hf at 2.07 Å and 1 Y at 2.32 Å.", "r²SCAN": -0.69, "HSE06": -0.74, "PBEsol": -0.66}, {"member": "Ga_Hf–Y_Zr(0)", "note": "The O is on or near a site of its own, 1.9 Å from the nearest part of the defect, and has 1 O at 1.50 Å, 1 Ga at 1.94 Å and 1 Zr at 2.32 Å. With the hole the far atoms feel only part of the charge that they do of a hole in the perfect crystal (72% in PBEsol). So some charge may have fallen towards that hole, or another final state may lie close by, and this shift is less sure.", "r²SCAN": 2.64, "HSE06": 2.81, "PBEsol": 2.47}, {"member": "La_Hf–Y_Zr(0)", "note": "The O is on or near a site of its own, 2.3 Å from the nearest part of the defect, and has 1 Zr at 2.07 Å, 1 Hf at 2.15 Å, 1 La at 2.27 Å and 1 Y at 2.30 Å. Another O's initial-state shift in r²SCAN is the other way, +3.10 eV against this one's -0.44.", "r²SCAN": -0.41, "HSE06": -0.45, "PBEsol": -0.37}, {"member": "Mg_Hf–Y_Zr(-1)", "note": "The O is on or near a site of its own, 2.1 Å from the nearest part of the defect, and has 1 O at 1.50 Å, 1 Mg at 2.13 Å, 1 Hf at 2.23 Å and 1 Y at 2.43 Å. With the hole the lowest empty level lies only 0.12 eV in PBEsol above the highest filled one, at this k-point, and the far atoms feel only part of the charge that they do of a hole in the perfect crystal (73% in PBEsol). So some charge may have fallen towards that hole, or another final state may lie close by, and this shift is less sure.", "r²SCAN": 2.41, "HSE06": 2.58, "PBEsol": 2.24}, {"member": "Sc_Hf–Y_Zr(0)", "note": "The O is on or near a site of its own, 2.2 Å from the nearest part of the defect, and has 1 O at 1.50 Å, 1 Sc at 2.19 Å, 1 Hf at 2.21 Å and 1 Y at 2.44 Å. With the hole the lowest empty level lies only 0.13 eV in PBEsol above the highest filled one, at this k-point, and the far atoms feel only part of the charge that they do of a hole in the perfect crystal (72% in PBEsol). So some charge may have fallen towards that hole, or another final state may lie close by, and this shift is less sure.", "r²SCAN": 2.73, "HSE06": 2.93, "PBEsol": 2.56}, {"member": "Sr_Hf–Y_Zr(-1)", "note": "The O is on or near a site of its own, 2.2 Å from the nearest part of the defect, and has 1 O at 1.49 Å, 1 Hf at 2.08 Å, 1 Y at 2.24 Å and 1 Sr at 2.64 Å. With the hole the lowest empty level lies only 0.17 eV in r²SCAN and 0.12 eV in PBEsol above the highest filled one, at this k-point, and the far atoms feel only part of the charge that they do of a hole in the perfect crystal (72% in PBEsol). So some charge may have fallen towards that hole, or another final state may lie close by, and this shift is less sure.", "r²SCAN": 2.75, "HSE06": 2.99, "PBEsol": 2.56}, {"member": "Ta_Hf–Y_Zr(0)", "note": "The O is on or near a site of its own, 2.0 Å from the nearest part of the defect, and has 1 Ta at 1.96 Å, 1 Zr at 2.16 Å and 1 Y at 2.19 Å. Another O's initial-state shift in r²SCAN is the other way, -0.31 eV against this one's +0.07.", "r²SCAN": 0.08, "HSE06": 0.09, "PBEsol": 0.08}, {"member": "Ti_Hf–Y_Zr(-1)", "note": "The O is on or near a site of its own, 1.9 Å from the nearest part of the defect, and has 1 Ti at 1.87 Å, 1 Zr at 2.14 Å and 1 Y at 2.18 Å. Another O's initial-state shift in r²SCAN is the other way, +0.20 eV against this one's -0.11.", "r²SCAN": -0.29, "HSE06": -0.27, "PBEsol": -0.28}, {"member": "W_Hf–Y_Zr(+1)", "note": "The O is on or near a site of its own, 1.9 Å from the nearest part of the defect, and has 1 W at 1.90 Å, 1 Y at 2.22 Å and 1 Zr at 2.23 Å.", "r²SCAN": 0.62, "HSE06": 0.67, "PBEsol": 0.58}, {"member": "Y_Hf–Y_Zr(0)", "note": "The O is on or near a site of its own, 2.2 Å from the nearest part of the defect, and has 1 Hf at 2.06 Å, 1 Zr at 2.18 Å and 2 Y at 2.19 to 2.29 Å. Another O's initial-state shift in r²SCAN is the other way, +2.93 eV against this one's -0.54.", "r²SCAN": -0.44, "HSE06": -0.47, "PBEsol": -0.4}], "agreement": {"margin": 0.1, "all methods": {"on_each_member's_sign": {"agree": 9, "disagree": 0, "too_close_to_tell": 1}, "on_each_pair's_order": {"agree": 40, "disagree": 0, "too_close_to_tell": 5}}, "HSE06 against r²SCAN": {"on_each_member's_sign": {"agree": 9, "disagree": 0, "too_close_to_tell": 1}, "on_each_pair's_order": {"agree": 42, "disagree": 0, "too_close_to_tell": 3}, "mean_difference": 0.074, "mean_absolute_difference_as_percent_of_the_mean_size": 7.5, "mean_absolute_difference_in_changes_between_members_as_percent_of_their_mean_size": 7.5}, "PBEsol against r²SCAN": {"on_each_member's_sign": {"agree": 9, "disagree": 0, "too_close_to_tell": 1}, "on_each_pair's_order": {"agree": 40, "disagree": 0, "too_close_to_tell": 5}, "mean_difference": -0.062, "mean_absolute_difference_as_percent_of_the_mean_size": 6.6, "mean_absolute_difference_in_changes_between_members_as_percent_of_their_mean_size": 6.6}}}]}